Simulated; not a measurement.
{"series": "Wet etching by H₃O⁺ (hydrolysis), with 2 further water molecules: Si–OSiH₃, with OH or F on the centre", "what_changes": "the number of F groups on the centre", "about": "These values are gathered from the members' own records, and the series may have further members that aren't given here. A pair of members is compared in the methods that have both. The methods disagree on it if two put it in opposite orders, each by more than any stated margin, and it's otherwise too close to tell if one is within that margin. Signs are counted likewise. A percentage is null where the mean size is within the margin. Agreement between methods doesn't show that they're right.", "quantities": [{"quantity": "the free-energy barrier at 25 °C, in kJ/mol, as the largest rise from the separate reactants, their complex or an intermediate", "methods_and_checks": ["Each cluster is a free molecule, whose name gives the bond that breaks after a dash, or as atoms 1 and 2 of its SMILES, and one step's rate isn't a film's etch rate. The functionals' values are def2-TZVPD single points by PySCF 2.15.1, in SMD water unless another continuum is named, on B3LYP-D4's structures, which a learned potential proposed, and with B3LYP-D4's vibrations. Any CCSD(T) is Psi4 1.11's DLPNO, with MP2's correction to the basis limit and ωB97M-V's solvation. The separate reactants are the cluster alone, and the etchant with its waters, each at 1 mol/L but for water, which is pure. Every method's barrier is along the path whose top is the lowest found by ωB97M-V, though it may start from a minimum beside that path, and every method's highest free energy is on that same path, which needn't be the lowest by the other methods. These calculations missed their check against measurements. ωB97M-V's barriers are 13 kJ/mol (17%) off on average for molecules in water, and order 49 of 53 clearly different pairs rightly, but its differences are about as far off as the measured ones are large. Against films' etch rates it's 27 kJ/mol (30%) off for Si, Ge and their compounds, and 44 (54%) too low for metals' oxides. It orders only 24 of 35 clear pairs of films rightly, and wrongly makes nitride faster than silica in dilute HF, and Ge slower than Si in H₂O₂.", "H₃O⁺ has to stay beside the bond, and one of its own few waters attacks, so its barrier is probably higher than in a bath. ", "Water's own path also runs in such a bath, so a barrier above water's doesn't mean that this etchant slows the step."], "members": [{"member": "Si(OH)₃–OSiH₃", "note": "Associative.", "PBE0-D3(BJ)": 82.0, "r²SCAN-D4": 79.3, "LC-ωPBE-D3(BJ)": 82.0, "CCSD(T)": 85.8, "ωB97M-V in C-PCM": 75.4}, {"member": "Si(OH)₂F–OSiH₃", "note": "Associative. Its record lists a doubt.", "PBE0-D3(BJ)": 82.2, "r²SCAN-D4": 77.5, "LC-ωPBE-D3(BJ)": 81.8, "CCSD(T)": 83.1, "ωB97M-V in C-PCM": 83.5}, {"member": "Si(OH)F₂–OSiH₃", "note": "Associative.", "PBE0-D3(BJ)": 75.9, "r²SCAN-D4": 70.1, "LC-ωPBE-D3(BJ)": 75.2, "CCSD(T)": 84.0, "ωB97M-V in C-PCM": 85.3}, {"member": "SiF₃–OSiH₃", "note": "Associative. Its record lists a doubt.", "PBE0-D3(BJ)": 66.9, "r²SCAN-D4": 62.4, "LC-ωPBE-D3(BJ)": 67.0, "ωB97M-V in C-PCM": 90.7}]}, {"quantity": "the path's highest free energy above the separate reactants at 25 °C, in kJ/mol", "methods_and_checks": ["Each cluster is a free molecule, whose name gives the bond that breaks after a dash, or as atoms 1 and 2 of its SMILES, and one step's rate isn't a film's etch rate. The functionals' values are def2-TZVPD single points by PySCF 2.15.1, in SMD water unless another continuum is named, on B3LYP-D4's structures, which a learned potential proposed, and with B3LYP-D4's vibrations. Any CCSD(T) is Psi4 1.11's DLPNO, with MP2's correction to the basis limit and ωB97M-V's solvation. The separate reactants are the cluster alone, and the etchant with its waters, each at 1 mol/L but for water, which is pure. Every method's barrier is along the path whose top is the lowest found by ωB97M-V, though it may start from a minimum beside that path, and every method's highest free energy is on that same path, which needn't be the lowest by the other methods. These calculations missed their check against measurements. ωB97M-V's barriers are 13 kJ/mol (17%) off on average for molecules in water, and order 49 of 53 clearly different pairs rightly, but its differences are about as far off as the measured ones are large. Against films' etch rates it's 27 kJ/mol (30%) off for Si, Ge and their compounds, and 44 (54%) too low for metals' oxides. It orders only 24 of 35 clear pairs of films rightly, and wrongly makes nitride faster than silica in dilute HF, and Ge slower than Si in H₂O₂.", "H₃O⁺ has to stay beside the bond, and one of its own few waters attacks, so its barrier is probably higher than in a bath. ", "Water's own path also runs in such a bath, so a barrier above water's doesn't mean that this etchant slows the step."], "members": [{"member": "Si(OH)₃–OSiH₃", "PBE0-D3(BJ)": 82.0, "r²SCAN-D4": 79.3, "LC-ωPBE-D3(BJ)": 82.0, "CCSD(T)": 85.8, "ωB97M-V in C-PCM": 75.4}, {"member": "Si(OH)₂F–OSiH₃", "PBE0-D3(BJ)": 82.2, "r²SCAN-D4": 77.5, "LC-ωPBE-D3(BJ)": 81.8, "CCSD(T)": 83.1, "ωB97M-V in C-PCM": 83.5}, {"member": "Si(OH)F₂–OSiH₃", "PBE0-D3(BJ)": 75.9, "r²SCAN-D4": 70.1, "LC-ωPBE-D3(BJ)": 75.2, "CCSD(T)": 84.0, "ωB97M-V in C-PCM": 85.3}, {"member": "SiF₃–OSiH₃", "PBE0-D3(BJ)": 66.9, "r²SCAN-D4": 62.4, "LC-ωPBE-D3(BJ)": 67.0, "ωB97M-V in C-PCM": 90.7}]}]}